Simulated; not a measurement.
{"title": "Ordered monolayers of R–PO(OH)₂ (R = octyl) on bare Au(111)", "method": "Plane-wave PAW DFT in VASP 6.6.1, at 0 K with no vibrations. rev-vdW-DF2 relaxed the structures, and r²SCAN+rVV10, optB88-vdW and BEEF-vdW are single points on those. The three vdW-DFs use VASP's recommended PAW datasets at 500 eV, and r²SCAN+rVV10 harder ones at 600 eV. The single points have real-space projectors, a dipole correction and on a metal a finer mesh of k-points than the relaxations. Smearing is Gaussian, of 0.15 eV on a metal and otherwise 0.03, and energies are extrapolated to none. At each density, rigid molecules with extended chains were packed from random starts, the learned potential PET-MAD-S with D3 relaxed and varied the best of those, and DFT relaxed the lowest few. The free molecule is the lowest of up to four conformers, with its chain extended.", "known_errors": "This kind of calculation missed our marks against measured monolayers, each of which was compared at its measured density, or else at the one with the lowest energy per molecule. For 33 layers the change of work function was off by 0.5 to 0.6 eV (69 to 87%, by the functional), mostly too negative, which is about as poor as guessing one value. Only 8 of those were measured from a clean face, and there rev-vdW-DF2 was off by 0.4 eV (56%). The tilts of 22 were off by 23° (109%), mostly too large. The thicknesses of 13 were off by 18%, and the densities of 18 by 19%, both mostly too small. The energies are unchecked. A second, harder search of 55 random layers found a packing over 0.1 eV lower for 3 of them, by up to 0.3 eV (16%). It moved their changes of work function, which depend strongly on the packing, by about 0.14 eV (12%) on average, and by up to 1.6 eV. Finer k-points moved 16 layers' energies by at most 0.02 eV (0.3% on average). The layer is a perfect crystal with at most three molecules in its cell, on a flat face. So small a cell can space the heads unevenly, which overstates a layer's crowding. A real layer has disordered chains, domains and pinholes, and may rebuild the face, as thiolates do on Cu, Ag and Au by binding adatoms. The search started from the stated form of the head, with acidic protons free to move, so another form may be lower. No barrier to forming the layer, or to its falling apart, was calculated. The energies leave out the entropy that a gas loses on binding, and any solvent, so they don't by themselves say which density forms. ", "face": {"name": "bare Au(111)", "made": "The slab was cut from the bulk crystal, with 4 atomic layers. The lowest 2 are held at the bulk's places. It keeps the lattice constants of r²SCAN+rVV10, and was relaxed again in each layer's own cell.", "caveat": "The slab lacks the real face's herringbone reconstruction."}, "molecule": {"formula": "C₈H₁₉O₃P", "smiles": "OP(=O)(O)CCCCCCCC", "R": "octyl"}, "equation": "R–PO(OH)₂ → RPO₃* + H₂", "notation": "* marks what is on the face, and a negative energy is downhill from the clean face and the gas. A tilt is from the face's normal, and the thickness runs from the clean face's highest atom to each molecule's highest, both other than H, and is averaged over the cell's molecules. The change of work function is that of the vacuum level over the face, against that under the slab.", "layers": [{"molecules_per_nm²": 4.58, "area_per_molecule_Å²": 21.8, "molecules_in_the_cell": 1, "k_points": "9×9", "energy_of_the_equation_per_molecule_eV": {"rev-vdW-DF2": 0.69, "r²SCAN+rVV10": 0.61, "optB88-vdW": 0.32, "BEEF-vdW": 1.32}, "energy_per_area_in_rev-vdW-DF2_eV_per_nm²": 3.1, "change_of_work_function_eV": {"rev-vdW-DF2": -0.05, "r²SCAN+rVV10": 0.3, "optB88-vdW": 0.04, "BEEF-vdW": 0.28}, "work_function_of_the_clean_slab_eV": {"rev-vdW-DF2": 5.44, "r²SCAN+rVV10": 5.25, "optB88-vdW": 5.46, "BEEF-vdW": 5.34}, "tilt_of_each_tail_degrees": [38], "thickness_Å": 11.1, "gauche_bonds_within_the_cell's_tails": 0, "each_molecule's_bonds_to_the_face_Å": ["O–Au 2.11, O–Au 2.13, O–Au 2.16"], "packings_relaxed_with_the_potential": 60, "DFT's_other_packings_above_it_eV_per_molecule": [0.0, 0.08]}, {"molecules_per_nm²": 3.92, "area_per_molecule_Å²": 25.5, "molecules_in_the_cell": 2, "k_points": "4×9", "energy_of_the_equation_per_molecule_eV": {"rev-vdW-DF2": 0.63, "r²SCAN+rVV10": 0.57, "optB88-vdW": 0.31, "BEEF-vdW": 1.2}, "energy_per_area_in_rev-vdW-DF2_eV_per_nm²": 2.5, "change_of_work_function_eV": {"rev-vdW-DF2": 0.02, "r²SCAN+rVV10": 0.29, "optB88-vdW": 0.08, "BEEF-vdW": 0.35}, "work_function_of_the_clean_slab_eV": {"rev-vdW-DF2": 5.49, "r²SCAN+rVV10": 5.3, "optB88-vdW": 5.51, "BEEF-vdW": 5.39}, "tilt_of_each_tail_degrees": [48, 42], "thickness_Å": 10.3, "gauche_bonds_within_the_cell's_tails": 0, "each_molecule's_bonds_to_the_face_Å": ["O–Au 2.11, O–Au 2.15, O–Au 2.16", "O–Au 2.14, O–Au 2.14, O–Au 2.15"], "packings_relaxed_with_the_potential": 80, "DFT's_other_packings_above_it_eV_per_molecule": [0.01, 0.13]}, {"molecules_per_nm²": 3.43, "area_per_molecule_Å²": 29.1, "molecules_in_the_cell": 1, "k_points": "8×8", "energy_of_the_equation_per_molecule_eV": {"rev-vdW-DF2": 0.65, "r²SCAN+rVV10": 0.6, "optB88-vdW": 0.34, "BEEF-vdW": 1.12}, "energy_per_area_in_rev-vdW-DF2_eV_per_nm²": 2.2, "change_of_work_function_eV": {"rev-vdW-DF2": -0.09, "r²SCAN+rVV10": 0.14, "optB88-vdW": -0.03, "BEEF-vdW": 0.23}, "work_function_of_the_clean_slab_eV": {"rev-vdW-DF2": 5.47, "r²SCAN+rVV10": 5.28, "optB88-vdW": 5.49, "BEEF-vdW": 5.37}, "tilt_of_each_tail_degrees": [50], "thickness_Å": 9.8, "gauche_bonds_within_the_cell's_tails": 0, "each_molecule's_bonds_to_the_face_Å": ["O–Au 2.14, O–Au 2.17, O–Au 2.19"], "packings_relaxed_with_the_potential": 80}], "between_the_densities": {"molecules_per_nm²_with_the_lowest_energy_per_molecule": {"rev-vdW-DF2": 3.92, "r²SCAN+rVV10": 3.92, "optB88-vdW": 3.92, "BEEF-vdW": 3.43}, "one_density_is_within_0.05_eV_of_the_lowest_in_every_method": true, "energy_of_each_added_molecule_eV": {"from 3.43 to 3.92 per nm²": {"rev-vdW-DF2": 0.5, "r²SCAN+rVV10": 0.4, "optB88-vdW": 0.1, "BEEF-vdW": 1.7}, "from 3.92 to 4.58 per nm²": {"rev-vdW-DF2": 1.0, "r²SCAN+rVV10": 0.9, "optB88-vdW": 0.4, "BEEF-vdW": 2.0}}, "note": "An added molecule's energy is a small difference between two layers, which magnifies their errors several times."}, "structure_of_one_layer": {"molecules_per_nm²": 4.58, "cell_Å": [[-0.0, 5.022, 0.0], [-4.349, -2.511, 0.0], [0.0, 0.0, 42.0]], "atoms_Å": ["Au -2.90 1.67 1.00 held", "Au -1.45 0.84 3.37 held", "Au 0.00 -0.01 5.76", "Au -2.89 1.62 8.16", "Au -1.45 -0.84 1.00 held", "Au 0.00 3.35 3.37 held", "Au -2.89 0.02 5.76", "Au -1.40 -0.83 8.10", "Au 0.00 1.67 1.00 held", "Au -2.90 -1.67 3.37 held", "Au -1.45 2.51 5.76", "Au -0.03 1.68 8.06", "O -4.18 4.14 10.16", "P -2.91 3.41 10.67", "O -2.90 1.90 10.30", "O -1.60 4.13 10.22", "C -2.99 3.59 12.47", "C -4.31 3.12 13.08", "C -4.48 3.65 14.51", "C -5.80 3.26 15.16", "C -5.98 3.88 16.55", "C -7.30 3.51 17.23", "C -7.48 4.15 18.61", "C -8.78 3.75 19.28", "H -2.85 4.67 12.63", "H -2.11 3.07 12.90", "H -5.14 3.47 12.45", "H -4.36 2.02 13.06", "H -3.64 3.30 15.14", "H -4.39 4.75 14.49", "H -5.87 2.16 15.24", "H -6.64 3.58 14.51", "H -5.14 3.58 17.20", "H -5.91 4.98 16.47", "H -8.14 3.81 16.57", "H -7.37 2.41 17.32", "H -7.43 5.25 18.51", "H -6.62 3.86 19.25", "H -8.89 4.22 20.27", "H -9.65 4.04 18.67", "H -8.84 2.65 19.43"]}, "run_times": ["rev-vdW-DF2 relaxation of a molecule in VASP, with the learned potential PET-MAD-S choosing the steps, 4 runs (31 atoms): 406 to 775 s each on 32 vCPUs (AMD EPYC).", "single points of a molecule in VASP, in rev-vdW-DF2, optB88-vdW, BEEF-vdW (31 atoms): 419 s on 32 vCPUs (AMD EPYC).", "single points of a molecule in VASP, in r²SCAN+rVV10 (31 atoms): 472 s on 32 vCPUs (AMD EPYC).", "rev-vdW-DF2 relaxation of a molecule in VASP, with the learned potential PET-MAD-S choosing the steps (2 atoms): 160 s on 8 vCPUs (AMD EPYC).", "single points of a molecule in VASP, in rev-vdW-DF2, optB88-vdW, BEEF-vdW (2 atoms): 206 s on 8 vCPUs (AMD EPYC).", "single points of a molecule in VASP, in r²SCAN+rVV10 (2 atoms): 183 s on 8 vCPUs (AMD EPYC).", "search over packings with the learned potential PET-MAD-S and D3, 2 runs (41 to 45 atoms): 144 to 152 s each on 16 vCPUs (AMD EPYC).", "rev-vdW-DF2 relaxation in VASP, with the learned potential PET-MAD-S choosing the steps, 14 runs (12 to 45 atoms): 512 to 1,769 s each on 16 vCPUs (AMD EPYC, Intel Xeon).", "single points in VASP, in rev-vdW-DF2, optB88-vdW, BEEF-vdW, 6 runs (12 to 45 atoms): 998 to 2,439 s each on 16 vCPUs (AMD EPYC).", "single points in VASP, in r²SCAN+rVV10, 6 runs (12 to 86 atoms): 1,456 to 4,425 s each on 32 vCPUs (AMD EPYC, Intel Xeon).", "single points in VASP, in rev-vdW-DF2, with spin, 2 runs (41 to 45 atoms): 543 to 674 s each on 16 vCPUs (AMD EPYC, Intel Xeon).", "search over packings with the learned potential PET-MAD-S and D3 (86 atoms): 360 s on 32 vCPUs (AMD EPYC).", "rev-vdW-DF2 relaxation in VASP, with the learned potential PET-MAD-S choosing the steps, 3 runs (86 atoms): 969 to 1,789 s each on 32 vCPUs (AMD EPYC, Intel Xeon).", "single points in VASP, in rev-vdW-DF2, optB88-vdW, BEEF-vdW, 2 runs (86 atoms): 1,807 to 2,512 s each on 32 vCPUs (AMD EPYC).", "single points in VASP, in rev-vdW-DF2, with spin (86 atoms): 1,073 s on 32 vCPUs (AMD EPYC)."]}